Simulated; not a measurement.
{"property": "nucleation of a metal on a surface: a small cluster", "metal": "Mo", "atoms": 3, "substrate": "bare InP(110)", "series": ["Mo clusters on bare InP(110), by the number of atoms", "Clusters of 3 atoms on bare InP(110), by the metal", "Clusters of 3 Mo atoms, by the substrate"], "slab": "The slab was cut from the bulk crystal, with 5 atomic layers and a bare, relaxed back. The lowest 2 are held. Its cell has 60 atoms.", "method": "Plane-wave PAW DFT, with a dipole correction, a 2×2 k-mesh shifted off Γ and 0.03 eV of Gaussian smearing, from which the energies are extrapolated to none. r²SCAN+rVV10 (cutoff 450 eV) chose the structures. PBEsol (420 eV) and rev-vdW-DF2 (420 eV) relaxed those again wherever they give a value, with no wider search. All are on r²SCAN+rVV10's lattice. In the DFT code each final energy had a search for lower electronic states with collinear spins, which doesn't try every magnetic order. There is no spin–orbit, zero-point or thermal term, and no vibrations were calculated. The free atom is in each method's lowest state, which needn't be the real atom's.", "search": "The learned potentials PET-MAD-S v1.6.0 and PET-OMat-S v1.0.0 (with D3) and a third one relaxed 594 random, grown and altered starts, some of them as deep as the lone adatom, and any that split or came within 4.3 Å of its periodic image was dropped. r²SCAN+rVV10 at 450 eV on a 1×1 k-mesh shifted off Γ began to relax 12 of their low structures, and went on with 4, of which 2 had the full settings. A potential also chose some of the relaxations' steps, but every structure here ends on DFT's own forces (at most 0.06 eV/Å, or 0.08 in the other relaxed methods). The lone adatom was relaxed from a structure that another search had found.", "definitions": "On the learned potentials most of this metal's clusters break bonds of this surface, so flat and heaped ones aren't compared. The energies are of the lowest structure that was met by relaxing clusters onto the surface, and include any reaction, so the binding against free atoms is only a lower bound. A positive binding is a gain.", "known_errors": "This method missed our own marks against measurements. In r²SCAN+rVV10, dimers' binding on metals had a median error of 47% (0.09 eV; always guessing the measured median gives 34%), too strong in 6 of 14, with the right sign in 10 of 11 changes over 0.1 eV. Lone atoms' binding, nearly all on metals, had a median error of 26% (0.53 eV; always guessing the measured median gives 15%), too strong in 21 of 26, with the right sign in 48 of 62 changes over 0.1 eV. Whether the flat cluster of six is the lower gave the observed wetting in 50 of 59 pairs, and wrongly said 'wets' in 9 and 'does not wet' in 0, while guessing that metals alone are wetted gets 50. No nitride, silica or passivated face was among these. A search of twice the effort from another seed, on 5 random pairs of this sort, ended over 0.1 eV lower for 3 of 10 structures and as much higher for 1 (by at most 0.6 eV, or 4% of that one's binding against free atoms).", "doubts": ["Some of these results are doubtful; see the notes after them."], "energies_eV": {"binding per atom, against lone adatoms": {"r²SCAN+rVV10": 0.88, "PBEsol": 0.84}, "energy per atom over the bulk metal": {"r²SCAN+rVV10": 1.41, "PBEsol": 1.16}, "binding per atom, against free atoms": {"r²SCAN+rVV10": 4.57, "PBEsol": 5.96}}, "agreement_on_the_sign": {"binding per atom, against lone adatoms": "all 2 methods agree"}, "structures_in_r²SCAN+rVV10": {"surface_cell_ang": [[12.49, 0.0], [0.0, 11.77]], "lowest": {"shape": "a line", "distances_between_neighbours_ang": [2.99, 3.08], "each_atom's_nearest_in_the_slab_ang": ["P 2.32, P 2.33, P 2.37, P 2.42", "P 2.38, P 2.40, P 2.41, P 2.51", "P 2.33, P 2.33, P 2.38, P 2.41"], "heights_over_the_clean_slab's_highest_atom_but_H_ang": [-2.24, -2.54, -2.31], "slab_bonds_parted": {"In–P": 5}, "largest_move_of_a_slab_atom_but_H_ang": 3.21, "bader_charge_e": 2.27, "atoms'_Hirshfeld_moments_muB": [1.0, 0.3, 1.1], "moment_of_the_cell_muB": 4.0, "highest_filled_and_lowest_empty_level_on_the_mesh_from_the_vacuum_eV": [-4.24, -3.97], "binding_within_the_cluster_lifted_off_and_frozen_eV": 2.0, "binding_of_that_frozen_cluster_to_the_slab_eV": 11.71, "distance_to_its_periodic_image_ang": 5.7, "atoms_from_its_middle_ang": ["Mo 0.03 -3.01 0.13", "Mo 0.02 -0.03 -0.18", "Mo -0.05 3.04 0.05"], "nearest_slab_atoms_ang": ["P 1.85 -1.56 0.09", "P -1.81 -1.59 -0.01", "P 0.02 1.41 1.72", "P -0.02 1.78 -1.91", "P -0.04 -4.19 2.18", "P -1.92 4.51 0.02", "P 1.90 4.46 0.11", "P 0.04 -4.21 -1.98", "In 2.13 0.15 -2.04", "In -2.12 0.16 -2.05", "In -1.60 3.48 2.82", "In -2.21 -0.14 2.21", "In 0.10 -1.63 3.11", "In 2.30 0.05 2.22"]}}, "lone_adatom": {"binding_against_the_free_atom_eV": {"r²SCAN+rVV10": 3.69, "PBEsol": 5.11, "rev-vdW-DF2": 4.89}, "in_r²SCAN+rVV10": {"each_atom's_nearest_in_the_slab_ang": ["P 2.39, P 2.39, P 2.42, P 2.43"], "heights_over_the_clean_slab's_highest_atom_but_H_ang": [-2.11], "slab_bonds_parted": {"In–P": 2}, "largest_move_of_a_slab_atom_but_H_ang": 3.35, "bader_charge_e": 0.87, "atoms'_Hirshfeld_moments_muB": [1.3], "moment_of_the_cell_muB": 2.0, "highest_filled_and_lowest_empty_level_on_the_mesh_from_the_vacuum_eV": [-4.45, -4.02]}}, "free_atom's_unpaired_electrons": {"r²SCAN+rVV10": 6.0, "PBEsol": 6.0, "rev-vdW-DF2": 6.0, "HSE06+D3(BJ)": 6.0}, "bulk_metal_cohesive_energy_eV": {"r²SCAN+rVV10": 5.99, "PBEsol": 7.12, "rev-vdW-DF2": 6.76}, "clean_slab_in_r²SCAN+rVV10": {"band_edges_from_the_vacuum_on_a_2x2_mesh_through_Gamma_eV": [-5.41, -4.07]}, "other_runs": "Those of the lone adatom, the clean slab and the other references are in this pair's record of two atoms, and each smaller cluster's in its own.", "notes_on_the_results": {"doubts": ["The lone adatom lies 2.1 Å below the slab's highest atom but H, and so in the surface or a hollow of it.", "An atom of the lowest cluster of 2 lies 2.6 Å below the slab's highest atom but H, and so in the surface or a hollow of it.", "An atom of the lowest cluster lies 2.5 Å below the slab's highest atom but H, and so in the surface or a hollow of it.", "The cluster that the energies use lies wholly beneath the slab's top layer, so they say nothing of how the metal binds to this surface or wets it.", "No energy in rev-vdW-DF2 is given that would use r²SCAN+rVV10's lowest cluster of 3. ", "On the learned potentials, bonds of the slab parted under 71% of the clusters of four that were let down on it. Such structures are many, so a lower one may well have been missed, for the lone adatom too."]}, "run_times": ["relaxations with a learned potential, and not DFT, 2 runs (63 atoms): 6 to 15 s each on one shared H100.", "search for a cluster's structures on the learned potential PET-MAD-S v1.6.0 (63 atoms): 1,118 s on 8 vCPUs (AMD EPYC).", "search for a cluster's structures on the learned potential PET-OMat-S v1.0.0 (63 atoms): 721 s on 8 vCPUs (AMD EPYC).", "r²SCAN+rVV10 points of a first look at a cluster, in the DFT code, 3 runs (63 atoms): 218 to 711 s each on 8 vCPUs (AMD EPYC, Intel Xeon).", "r²SCAN+rVV10 points of a first look at a cluster (first steps chosen on PET-OMat-S v1.0.0, corrected to them), in the DFT code, 4 runs (63 atoms): 181 to 486 s each on 8 vCPUs (AMD EPYC).", "r²SCAN+rVV10 points of a first look at a cluster (first steps chosen on PET-MAD-S v1.6.0, corrected to them), in the DFT code (63 atoms): 177 s on 8 vCPUs (AMD EPYC).", "r²SCAN+rVV10 points that relax a cluster (first steps chosen on PET-MAD-S v1.6.0, corrected to them), in the DFT code (63 atoms): 235 s on 8 vCPUs (Intel Xeon).", "r²SCAN+rVV10 points that relax a cluster (first steps chosen on PET-OMat-S v1.0.0, corrected to them), in the DFT code (63 atoms): 87 s on 8 vCPUs (AMD EPYC).", "r²SCAN+rVV10 points that relax a cluster, with the search for lower states (first steps chosen on PET-MAD-S v1.6.0, corrected to them), in the DFT code (63 atoms): 458 s on 16 vCPUs (AMD EPYC).", "search for a cluster's structures at the lone adatom's depth, on the learned potential PET-MAD-S v1.6.0 (63 atoms): 176 s on 16 vCPUs (AMD EPYC).", "search for a cluster's structures at the lone adatom's depth, on the learned potential PET-OMat-S v1.0.0 (63 atoms): 141 s on 16 vCPUs (AMD EPYC).", "r²SCAN+rVV10 points of a first look at a cluster (first steps chosen on PET-MAD-S v1.6.0, corrected to them), in the DFT code, 2 runs (63 atoms): 35 to 49 s each on one H100.", "r²SCAN+rVV10 points of a first look at a cluster (first steps chosen on PET-OMat-S v1.0.0, corrected to them), in the DFT code, 2 runs (63 atoms): 33 to 38 s each on one H100.", "r²SCAN+rVV10 points that relax a cluster (first steps chosen on PET-OMat-S v1.0.0, corrected to them), in the DFT code (63 atoms): 20 s on one H100.", "r²SCAN+rVV10 points that relax a cluster (first steps chosen on PET-MAD-S v1.6.0, corrected to them), in the DFT code (63 atoms): 36 s on one H100.", "r²SCAN+rVV10 points that relax a cluster, with the search for lower states (first steps chosen on PET-OMat-S v1.0.0, corrected to them), in the DFT code (63 atoms): 36 s on one H100.", "PBEsol points that relax a cluster, with the search for lower states (first steps chosen on PET-OMat-S v1.0.0, corrected to them), in the DFT code (63 atoms): 43 s on one H100.", "rev-vdW-DF2 points that relax a cluster, with the search for lower states (first steps chosen on PET-OMat-S v1.0.0, corrected to them), in the DFT code (63 atoms): 52 s on one H100.", "r²SCAN+rVV10 single points of a cluster lifted off its slab, with the search for lower states, in the DFT code (3 atoms): 11 s on one H100."]}